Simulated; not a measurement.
{"series": "Al clusters on monolayer 1T-PtSe₂", "what_changes": "the number of atoms", "about": "These values are gathered from the members' own records, and the series may have further members that aren't given here. A pair of members is compared in the methods that have both. The methods disagree on it if two put it in opposite orders, each by more than any stated margin, and it's otherwise too close to tell if one is within that margin. Signs are counted likewise. A percentage is null where the mean size is within the margin. Agreement between methods doesn't show that they're right.", "quantities": [{"quantity": "binding of the last atom, against a lone adatom, in eV", "methods_and_checks": ["Slab DFT in our DFT code, on the lowest flat and heaped clusters that a search with learned potentials and DFT found. Each semilocal method relaxed those, and any hybrid's or VASP's values are single points. A positive binding is a gain. One that breaks or much stretches a bond of the slab counts as reacted, and is used only where no other was found, or where most clusters react. A cluster is heaped if an atom sits on top of others, or stands over 1.2 Å above one and clearly further from the slab, so an upright one counts. Any other is called flat, and can be tilted, puckered or even three-dimensional. Either may be a saddle. This method missed our own marks against measurements. In r²SCAN+rVV10, dimers' binding on metals had a median error of 47% (0.09 eV; always guessing the measured median gives 34%), too strong in 6 of 14, with the right sign in 10 of 11 changes over 0.1 eV. Lone atoms' binding, nearly all on metals, had a median error of 26% (0.53 eV; always guessing the measured median gives 15%), too strong in 21 of 26, with the right sign in 48 of 62 changes over 0.1 eV. Whether the flat cluster of six is the lower gave the observed wetting in 50 of 59 pairs, and wrongly said 'wets' in 9 and 'does not wet' in 0, while guessing that metals alone are wetted gets 50. No nitride, silica or passivated face was among these. The search can miss a form's lowest cluster, and the slab, its mesh or a sheet's cell can be too small. A search of twice the effort from another seed, on 25 random pairs whose surface mostly stays intact, ended over 0.1 eV lower for 8 of 129 structures and as much higher for 1 (by at most 1.2 eV, or 11% of that one's binding against free atoms). It found 6 forms that the first hadn't, and missed 3. With a denser mesh (and a metal one layer thicker) or a wider sheet, the binding per atom of 12 clusters of four against free atoms moved by at most 0.09 eV (2%). Heaped less flat moved by at most 0.11 eV (10% of its mean size), but for one case whose new search missed the lowest heap, by 2.0 eV."], "members": [{"member": "2 atoms", "note": "A reacted structure lies 0.5 eV lower in r²SCAN+rVV10. Its own record lists doubts.", "r²SCAN+rVV10": 0.18, "PBEsol": 0.17, "rev-vdW-DF2": 0.07, "HSE06+D3(BJ)": 0.38}, {"member": "3 atoms", "note": "Its flat form's atoms differ in height by 1.2 Å, so that form isn't a level layer. A reacted structure lies 3.4 eV lower in r²SCAN+rVV10. Its own record lists doubts.", "r²SCAN+rVV10": 0.8, "PBEsol": 0.57, "rev-vdW-DF2": 0.47}, {"member": "4 atoms", "note": "Its flat form's atoms differ in height by 1.4 Å, so that form isn't a level layer. A reacted structure lies 3.5 eV lower in r²SCAN+rVV10. Its own record lists doubts.", "r²SCAN+rVV10": 0.88, "PBEsol": 0.88, "rev-vdW-DF2": 0.66}, {"member": "5 atoms", "note": "Its flat form's atoms differ in height by 1.0 Å, so that form isn't a level layer. A reacted structure lies 6.3 eV lower in r²SCAN+rVV10. Its own record lists doubts.", "r²SCAN+rVV10": 0.68, "PBEsol": 0.39, "rev-vdW-DF2": 0.39}, {"member": "6 atoms", "note": "A reacted structure lies 3.7 eV lower in r²SCAN+rVV10. Its own record lists doubts.", "r²SCAN+rVV10": 0.92, "PBEsol": 0.81, "rev-vdW-DF2": 0.58}], "agreement": {"margin": 0.05, "all methods": {"on_each_member's_sign": {"agree": 5, "disagree": 0}, "on_each_pair's_order": {"agree": 9, "disagree": 0, "too_close_to_tell": 1}}, "PBEsol against r²SCAN+rVV10": {"on_each_member's_sign": {"agree": 5, "disagree": 0}, "on_each_pair's_order": {"agree": 9, "disagree": 0, "too_close_to_tell": 1}, "mean_difference": -0.128, "mean_absolute_difference_as_percent_of_the_mean_size": 18.5, "mean_absolute_difference_in_changes_between_members_as_percent_of_their_mean_size": 47.6}, "rev-vdW-DF2 against r²SCAN+rVV10": {"on_each_member's_sign": {"agree": 5, "disagree": 0}, "on_each_pair's_order": {"agree": 9, "disagree": 0, "too_close_to_tell": 1}, "mean_difference": -0.258, "mean_absolute_difference_as_percent_of_the_mean_size": 37.3, "mean_absolute_difference_in_changes_between_members_as_percent_of_their_mean_size": 33.9}}}, {"quantity": "energy per atom over the bulk metal, in eV", "methods_and_checks": ["Slab DFT in our DFT code, on the lowest flat and heaped clusters that a search with learned potentials and DFT found. Each semilocal method relaxed those, and any hybrid's or VASP's values are single points. A positive binding is a gain. One that breaks or much stretches a bond of the slab counts as reacted, and is used only where no other was found, or where most clusters react. A cluster is heaped if an atom sits on top of others, or stands over 1.2 Å above one and clearly further from the slab, so an upright one counts. Any other is called flat, and can be tilted, puckered or even three-dimensional. Either may be a saddle. This method missed our own marks against measurements. In r²SCAN+rVV10, dimers' binding on metals had a median error of 47% (0.09 eV; always guessing the measured median gives 34%), too strong in 6 of 14, with the right sign in 10 of 11 changes over 0.1 eV. Lone atoms' binding, nearly all on metals, had a median error of 26% (0.53 eV; always guessing the measured median gives 15%), too strong in 21 of 26, with the right sign in 48 of 62 changes over 0.1 eV. Whether the flat cluster of six is the lower gave the observed wetting in 50 of 59 pairs, and wrongly said 'wets' in 9 and 'does not wet' in 0, while guessing that metals alone are wetted gets 50. No nitride, silica or passivated face was among these. The search can miss a form's lowest cluster, and the slab, its mesh or a sheet's cell can be too small. A search of twice the effort from another seed, on 25 random pairs whose surface mostly stays intact, ended over 0.1 eV lower for 8 of 129 structures and as much higher for 1 (by at most 1.2 eV, or 11% of that one's binding against free atoms). It found 6 forms that the first hadn't, and missed 3. With a denser mesh (and a metal one layer thicker) or a wider sheet, the binding per atom of 12 clusters of four against free atoms moved by at most 0.09 eV (2%). Heaped less flat moved by at most 0.11 eV (10% of its mean size), but for one case whose new search missed the lowest heap, by 2.0 eV."], "members": [{"member": "2 atoms", "note": "A reacted structure lies 0.5 eV lower in r²SCAN+rVV10. Its own record lists doubts.", "r²SCAN+rVV10": 1.63, "PBEsol": 1.47, "rev-vdW-DF2": 1.28}, {"member": "3 atoms", "note": "Its flat form's atoms differ in height by 1.2 Å, so that form isn't a level layer. A reacted structure lies 3.4 eV lower in r²SCAN+rVV10. Its own record lists doubts.", "r²SCAN+rVV10": 1.39, "PBEsol": 1.31, "rev-vdW-DF2": 1.13}, {"member": "4 atoms", "note": "Its flat form's atoms differ in height by 1.4 Å, so that form isn't a level layer. A reacted structure lies 3.5 eV lower in r²SCAN+rVV10. Its own record lists doubts.", "r²SCAN+rVV10": 1.25, "PBEsol": 1.16, "rev-vdW-DF2": 1.01}, {"member": "5 atoms", "note": "Its flat form's atoms differ in height by 1.0 Å, so that form isn't a level layer. A reacted structure lies 6.3 eV lower in r²SCAN+rVV10. Its own record lists doubts.", "r²SCAN+rVV10": 1.21, "PBEsol": 1.16, "rev-vdW-DF2": 0.99}, {"member": "6 atoms", "note": "A reacted structure lies 3.7 eV lower in r²SCAN+rVV10. Its own record lists doubts.", "r²SCAN+rVV10": 1.14, "PBEsol": 1.09, "rev-vdW-DF2": 0.95}], "agreement": {"margin": 0.04, "all methods": {"on_each_member's_sign": {"agree": 5, "disagree": 0}, "on_each_pair's_order": {"agree": 8, "disagree": 0, "too_close_to_tell": 2}}, "PBEsol against r²SCAN+rVV10": {"on_each_member's_sign": {"agree": 5, "disagree": 0}, "on_each_pair's_order": {"agree": 9, "disagree": 0, "too_close_to_tell": 1}, "mean_difference": -0.086, "mean_absolute_difference_as_percent_of_the_mean_size": 6.5, "mean_absolute_difference_in_changes_between_members_as_percent_of_their_mean_size": 22.4}, "rev-vdW-DF2 against r²SCAN+rVV10": {"on_each_member's_sign": {"agree": 5, "disagree": 0}, "on_each_pair's_order": {"agree": 8, "disagree": 0, "too_close_to_tell": 2}, "mean_difference": -0.252, "mean_absolute_difference_as_percent_of_the_mean_size": 19.0, "mean_absolute_difference_in_changes_between_members_as_percent_of_their_mean_size": 31.0}}}, {"quantity": "heaped less flat, for the whole cluster (positive if flat is lower), in eV", "methods_and_checks": ["Slab DFT in our DFT code, on the lowest flat and heaped clusters that a search with learned potentials and DFT found. Each semilocal method relaxed those, and any hybrid's or VASP's values are single points. A positive binding is a gain. One that breaks or much stretches a bond of the slab counts as reacted, and is used only where no other was found, or where most clusters react. A cluster is heaped if an atom sits on top of others, or stands over 1.2 Å above one and clearly further from the slab, so an upright one counts. Any other is called flat, and can be tilted, puckered or even three-dimensional. Either may be a saddle. This method missed our own marks against measurements. In r²SCAN+rVV10, dimers' binding on metals had a median error of 47% (0.09 eV; always guessing the measured median gives 34%), too strong in 6 of 14, with the right sign in 10 of 11 changes over 0.1 eV. Lone atoms' binding, nearly all on metals, had a median error of 26% (0.53 eV; always guessing the measured median gives 15%), too strong in 21 of 26, with the right sign in 48 of 62 changes over 0.1 eV. Whether the flat cluster of six is the lower gave the observed wetting in 50 of 59 pairs, and wrongly said 'wets' in 9 and 'does not wet' in 0, while guessing that metals alone are wetted gets 50. No nitride, silica or passivated face was among these. The search can miss a form's lowest cluster, and the slab, its mesh or a sheet's cell can be too small. A search of twice the effort from another seed, on 25 random pairs whose surface mostly stays intact, ended over 0.1 eV lower for 8 of 129 structures and as much higher for 1 (by at most 1.2 eV, or 11% of that one's binding against free atoms). It found 6 forms that the first hadn't, and missed 3. With a denser mesh (and a metal one layer thicker) or a wider sheet, the binding per atom of 12 clusters of four against free atoms moved by at most 0.09 eV (2%). Heaped less flat moved by at most 0.11 eV (10% of its mean size), but for one case whose new search missed the lowest heap, by 2.0 eV."], "members": [{"member": "3 atoms", "note": "Its flat form's atoms differ in height by 1.2 Å, so that form isn't a level layer. A reacted structure lies 3.4 eV lower in r²SCAN+rVV10. Its own record lists doubts.", "r²SCAN+rVV10": -0.05, "PBEsol": 0.02, "rev-vdW-DF2": 0.03}, {"member": "4 atoms", "note": "Its flat form's atoms differ in height by 1.4 Å, so that form isn't a level layer. A reacted structure lies 3.5 eV lower in r²SCAN+rVV10. Its own record lists doubts.", "r²SCAN+rVV10": 0.03, "PBEsol": 0.02, "rev-vdW-DF2": -0.02, "HSE06+D3(BJ)": 0.13}, {"member": "5 atoms", "note": "Its flat form's atoms differ in height by 1.0 Å, so that form isn't a level layer. A reacted structure lies 6.3 eV lower in r²SCAN+rVV10. Its own record lists doubts.", "r²SCAN+rVV10": -0.02, "PBEsol": -0.04, "rev-vdW-DF2": 0.04}, {"member": "6 atoms", "note": "A reacted structure lies 3.7 eV lower in r²SCAN+rVV10. Its own record lists doubts.", "r²SCAN+rVV10": -0.03, "PBEsol": -0.45, "rev-vdW-DF2": -0.05, "HSE06+D3(BJ)": 0.36}], "agreement": {"margin": 0.05, "all methods": {"on_each_member's_sign": {"agree": 0, "disagree": 1, "too_close_to_tell": 3}, "on_each_pair's_order": {"agree": 0, "disagree": 2, "too_close_to_tell": 4}}, "PBEsol against r²SCAN+rVV10": {"on_each_member's_sign": {"agree": 0, "disagree": 0, "too_close_to_tell": 4}, "on_each_pair's_order": {"agree": 1, "disagree": 0, "too_close_to_tell": 5}, "mean_difference": -0.095, "mean_absolute_difference_as_percent_of_the_mean_size": null, "mean_absolute_difference_in_changes_between_members_as_percent_of_their_mean_size": null}, "rev-vdW-DF2 against r²SCAN+rVV10": {"on_each_member's_sign": {"agree": 0, "disagree": 0, "too_close_to_tell": 4}, "on_each_pair's_order": {"agree": 0, "disagree": 0, "too_close_to_tell": 6}, "mean_difference": 0.0175, "mean_absolute_difference_as_percent_of_the_mean_size": null, "mean_absolute_difference_in_changes_between_members_as_percent_of_their_mean_size": null}, "HSE06+D3(BJ) against r²SCAN+rVV10": {"on_each_member's_sign": {"agree": 0, "disagree": 0, "too_close_to_tell": 2}, "on_each_pair's_order": {"agree": 0, "disagree": 1}, "mean_difference": 0.245, "mean_absolute_difference_as_percent_of_the_mean_size": null, "mean_absolute_difference_in_changes_between_members_as_percent_of_their_mean_size": 483.3}}}]}